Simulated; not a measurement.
{"formula": "La2Zn3Si6", "space_group": "Cmcm", "property": "Bader charges", "method": {"name": "r²SCAN, with Bader's analysis of the density", "program": "our DFT code", "known_error": "In our tests on over 100 crystals, our DFT code's and VASP's mean charges of an element differed by 0.01 e in the median, and by about 0.3 e at most, in perchlorates, where our DFT code's match a calculation with all the electrons."}, "notes": ["Sites are numbered by element in the order of the structure's list, and are given only where an element's atoms differ by 0.05 e or more.", "A Bader charge is not an oxidation state: in a salt it's usually smaller, and in an alloy it also counts how the atoms share the space.", "Our own script averages the atoms' charges, and gives any maximum of the density on a bond between two like atoms of a non-metal or metalloid to those atoms.", "Electrons between the atoms, as in an electride, count as an atom's unless the density has a maximum there."], "structure": {"cell": {"a": 5.87, "b": 24.631, "c": 5.863}, "sites": [["La", "4c", 0, 0.1071, 0.25], ["La", "4c", 0, 0.3926, 0.25], ["Zn", "4c", 0, 0.6636, 0.25], ["Zn", "8e", 0.2452, 0, 0], ["Si", "4c", 0, 0.5589, 0.25], ["Si", "4c", 0, 0.9381, 0.25], ["Si", "16h", 0.2066, 0.2043, 0.5434]], "relaxed_in": "r²SCAN", "starting_structure": "a guess, made by putting other elements into another crystal's structure, and relaxing or resizing it with learned potentials"}, "values": {"mean_charges_e": {"La": 1.45, "Zn": 0.08, "Si": -0.53}, "charges_of_unlike_sites_e": {"Si1": -0.96, "Si2": -0.97, "Si3": -0.31}, "mean_basin_volumes_Å3": {"La": 21.6, "Zn": 15.0, "Si": 20.6}}, "ground_state": {"method": "r²SCAN", "program": "our DFT code", "energy_above_hull_meV_per_atom": 46, "magnetic_order": "none"}, "run_times": {"this_property": ["Our DFT code, r²SCAN single point with Bader charges (22 atoms, 200 k-points): 27 s on 16 vCPUs (Intel Xeon)."]}}